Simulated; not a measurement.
{"material": "I4₁/amd HfSiO₄(101) on Cmcm YBO₃(100)", "family": "junctions of semiconductors and insulators", "design": {"substrate": "YBO3", "film": "HfSiO4", "fit": 1}, "method": "One abrupt interface between two stoichiometric slabs in vacuum, at 0 K, with the film strained to the substrate. Indices are on the axes of each space group's standard setting. Each crystal was relaxed beforehand in r²SCAN+rVV10 in VASP. The learned potential PET-MAD ranked its faces and endings, and with D3 chose the arrangement, and but for magnetic metals and some other magnets set the film's thinning and inner displacements and each slab's far face, which DFT holds as they are. r²SCAN+rVV10 in our DFT code (PAW, 480 eV, dipole correction) relaxed up to 6 Å on each side of the interface, and the same atoms of each slab alone, for up to three pairs of endings. The values are those of the pair with the highest work of separation less the cost of its two cuts, which is the potential's less what the bare slabs gain in DFT. Band edges are those of the unstrained bulk crystals in HSE06, plus any spin–orbit shift from r²SCAN in VASP, lined up by the atoms' potentials in each slab's middle, and followed to the interface along any field there.", "check_against_measurements": {"summary": "The valence offsets were compared with published measurements on 103 pairs, whatever face was measured, and the conduction offsets on 40, many of them derived from measured gaps. They were 0.91 and 0.93 eV off (root mean square). Half of the valence offsets were within 0.38 eV, but 19 missed by over 1 eV, and the worst by 3.9 eV. Sorted afterwards, those with a face that is said to be made neutral by a partly filled plane, or with a warning of a field, did no better than predicting no change, and those with a gap of over 6 eV were about 1.2 eV off. The work and the dipole are unchecked. About a fifth of the library was added after this comparison: most of its magnets, ordered alloys and semimetals, every crystal of over 24 atoms, and those with Pr, Nd or a noble gas.", "properties": {"valence offset": {"bar": "missed, with a mean error in a change of 0.92 eV, against a bar of 0.35 and 1.76 for predicting no change", "least_change_taken_as_resolved": "0.95 eV"}, "conduction offset": {"bar": "missed, with a mean error in a change of 0.70 eV, against a bar of 0.35 and 1.42 for predicting no change", "least_change_taken_as_resolved": "0.95 eV"}}}, "known_limit": "Our DFT code often warns that a k-mesh, which is shifted off Γ, lacks the crystal's symmetry. For 107 bulk crystals with that warning, the HSE06 gaps were within 0.1 eV of VASP's. Its effect on the slabs is untested.", "warnings": ["Only those faces of YBO₃ that have small cells were tried, so it may have one of lower energy.", "Nothing tests how far the two crystals would react in time, or whether this interface could be grown. Other faces, endings or oxygen contents can give very different values."], "substrate": {"formula": "YBO3", "space_group": "Cmcm", "lattice_lengths_A": [11.308, 6.519, 8.816], "face": "(100)", "cells_in_the_ending": 1, "outer_planes_before_relaxing": "Y₂O₄, B₂O₂ at 0.7 Å, Y₂B₂O₆ at 2.0 Å", "on_the_relaxed_bare_face": "each element's outermost atom lies at a depth of 0.0 Å for O, 0.3 Å for Y and 0.6 Å for B", "hse06_gap_eV": 7.12, "r2scan_rvv10_gap_without_spin_orbit_coupling_eV": 5.88, "spin_orbit_coupling_included": true, "bare_ionisation_energy_eV": 7.07, "bare_electron_affinity_eV": -0.05}, "film": {"formula": "HfSiO4", "space_group": "I4_1/amd", "lattice_lengths_A": [6.557, 6.557, 5.963], "face": "(101)", "cells_in_the_ending": 1, "outer_planes_before_relaxing": "Hf, O₃ at 0.4 Å, SiO at 1.1 Å, SiO at 2.2 Å", "on_the_relaxed_bare_face": "each element's outermost atom lies at a depth of 0.0 Å for O, 0.2 Å for Hf and 0.8 Å for Si", "note": "The lattice lengths are the unstrained crystal's, and the bare levels the strained film's.", "hse06_gap_eV": 7.29, "r2scan_rvv10_gap_without_spin_orbit_coupling_eV": 6.06, "spin_orbit_coupling_included": true, "bare_ionisation_energy_eV": 7.26, "bare_electron_affinity_eV": -0.03}, "fit": "2 cells of HfSiO₄(101) on 1 of YBO₃(100), with [010] along [010], in 57.5 Å² and 240 atoms; the film is strained by −0.5% and −0.6% in the plane and +0.5% along its normal", "values": {"valence_offset_eV": -0.2, "conduction_offset_eV": -0.03, "work_of_separation_J_per_m2": 2.39, "shortest_distance_across_A": 2.12, "interface_dipole_eV": -0.01, "alignment": "between types I and II, as the two conduction edges are nearly level"}, "standard_errors": {}, "definitions": {"valence_offset_eV": "The film's valence edge less the substrate's.", "conduction_offset_eV": "The film's conduction edge less the substrate's.", "work_of_separation_J_per_m2": "The energy to part the interface into two relaxed slabs, with the film still strained.", "shortest_distance_across_A": "The shortest distance between an atom of the substrate and one of the film.", "interface_dipole_eV": "How far joining raises the film's levels against the substrate's, from where a common vacuum level puts them."}, "search": ["the learned potential PET-MAD, with D3's dispersion, relaxed 32 placings, and has a work of separation of 2.40 J/m² for this one", "YBO₃ ends, before relaxing and in one cell of its face, in Y₂O₄, B₂O₂ at 0.7 Å, Y₂B₂O₆ at 2.0 Å", "HfSiO₄ ends, before relaxing and in one cell of its face, in Hf, O₃ at 0.4 Å, SiO at 1.1 Å, SiO at 2.2 Å"], "other_endings": [], "bonding": "shortest distance across 2.12 Å (Hf–O, the film's atom first); contacts within 1.17 times their covalent radii and 0.7 Å of both atoms' shortest: Hf–O 7.0 per nm² at 2.12–2.18 Å, O–Y 10.4 per nm² at 2.32–2.98 Å, Hf–B 3.5 per nm² at 2.60 Å", "structure": {"cell_A": [[6.519, 0.0, 0.0], [0.0, 8.816, 0.0], [0.0, 0.0, 57.6]], "symbols": "O O O O Y Y B B O O Y Y B B O O O O O O O O B B Y Y O O O O O O O O Y Y B B O O Y Y B B O O O O O O O O B B Y Y O O O O O O O O Y Y B B O O Y Y B B O O O O O O O O B B Y Y O O O O O O O O Y Y B B O O Y Y B B O O O O O O O O B B Y Y O O O O Hf O O O O Si Si O O O O Hf Hf O O O O Si Si O O O O Hf Hf O O O O Si Si O O O O Hf Hf O O O O Si Si O O O O Hf Hf O O O O Si Si O O O O Hf Hf O O O O Si Si O O O O Hf Hf O O O O Si Si O O O O Hf Hf O O O O Si Si O O O O Hf Hf O O O O Si Si O O O O Hf Hf O O O O Si Si O O O O Hf", "substrate_atoms": 120, "positions_from_the_learned_potential_A": [[4.48, 5.33, 7.03], [4.48, 7.89, 7.03], [2.04, 3.49, 7.04], [2.04, 0.92, 7.03], [6.52, 0.0, 7.36], [0.0, 4.41, 7.36], [1.79, 2.2, 7.6], [4.73, 6.61, 7.6], [0.22, 2.2, 7.77], [6.3, 6.61, 7.77], [3.26, 0.0, 8.83], [3.26, 4.41, 8.83], [0.53, 6.61, 9.07], [5.99, 2.2, 9.07], [4.06, 6.61, 8.97], [2.46, 2.2, 8.98], [1.22, 7.89, 9.07], [5.3, 0.93, 9.07], [5.3, 3.49, 9.07], [1.22, 5.34, 9.07], [6.16, 6.61, 10.25], [0.36, 2.2, 10.25], [4.64, 6.61, 10.37], [1.88, 2.2, 10.37], [6.52, 8.82, 10.99], [0.0, 4.41, 10.99], [2.23, 3.45, 10.99], [2.22, 0.96, 11.0], [4.29, 5.37, 10.99], [4.29, 7.85, 10.99], [1.03, 5.36, 12.69], [1.03, 7.86, 12.69], [5.49, 3.45, 12.69], [5.49, 0.95, 12.69], [3.26, 0.0, 12.75], [3.26, 4.41, 12.75], [5.13, 2.2, 13.31], [1.39, 6.61, 13.31], [3.63, 2.2, 13.45], [2.89, 6.61, 13.45], [0.0, 0.0, 14.68], [0.0, 4.41, 14.68], [3.76, 6.61, 14.68], [2.76, 2.2, 14.68], [0.77, 6.61, 14.68], [5.75, 2.2, 14.68], [4.47, 7.88, 14.68], [2.05, 0.94, 14.68], [2.05, 3.47, 14.68], [4.47, 5.34, 14.68], [2.89, 6.61, 15.91], [3.63, 2.2, 15.91], [1.39, 6.61, 16.04], [5.13, 2.2, 16.04], [3.26, 0.0, 16.6], [3.26, 4.41, 16.6], [5.49, 3.45, 16.66], [5.49, 0.95, 16.66], [1.03, 5.36, 16.66], [1.03, 7.86, 16.66], [4.29, 5.36, 18.35], [4.29, 7.86, 18.35], [2.23, 3.45, 18.35], [2.23, 0.95, 18.35], [0.0, 0.0, 18.4], [0.0, 4.41, 18.4], [1.87, 2.2, 18.97], [4.65, 6.61, 18.97], [0.37, 2.2, 19.1], [6.15, 6.61, 19.1], [3.26, 0.0, 20.33], [3.26, 4.41, 20.33], [0.5, 6.61, 20.33], [6.02, 2.2, 20.33], [4.03, 6.61, 20.33], [2.49, 2.2, 20.33], [1.21, 7.88, 20.33], [5.31, 0.94, 20.33], [5.31, 3.47, 20.33], [1.21, 5.34, 20.33], [6.15, 6.61, 21.56], [0.37, 2.2, 21.56], [4.65, 6.61, 21.7], [1.87, 2.2, 21.7], [0.0, 0.0, 22.26], [0.0, 4.41, 22.26], [2.23, 3.45, 22.32], [2.23, 0.95, 22.32], [4.29, 5.36, 22.32], [4.29, 7.86, 22.32], [0.97, 5.43, 23.98], [1.08, 7.9, 24.08], [5.44, 3.5, 24.08], [5.55, 1.03, 23.98], [3.3, 8.78, 24.07], [3.22, 4.37, 24.07], [5.08, 2.21, 24.64], [1.44, 6.61, 24.64], [3.6, 2.14, 24.72], [2.92, 6.55, 24.73], [0.01, 8.81, 25.94], [6.51, 4.4, 25.95], [3.88, 6.69, 25.92], [2.64, 2.28, 25.92], [0.91, 6.56, 26.05], [5.61, 2.16, 26.06], [4.73, 7.75, 25.57], [2.06, 0.96, 26.17], [1.79, 3.34, 25.57], [4.45, 5.37, 26.17], [3.11, 7.07, 27.12], [3.4, 2.66, 27.12], [1.69, 6.75, 27.27], [4.82, 2.34, 27.27], [2.7, 0.63, 28.37], [3.82, 5.05, 28.37], [5.41, 3.45, 28.02], [4.91, 1.12, 28.12], [1.6, 5.53, 28.11], [1.1, 7.86, 28.02], [1.64, 3.37, 50.39], [3.6, 3.13, 50.57], [6.19, 3.12, 50.57], [1.64, 1.34, 50.09], [1.63, 5.3, 49.73], [1.64, 6.96, 49.81], [1.63, 1.45, 48.51], [1.63, 3.11, 48.37], [1.64, 7.12, 48.13], [2.85, 0.79, 47.69], [0.42, 0.78, 47.7], [1.63, 4.99, 47.41], [1.64, 8.33, 46.33], [0.43, 3.68, 45.98], [2.85, 3.67, 45.98], [1.63, 6.18, 45.72], [1.61, 1.33, 45.22], [1.64, 2.94, 45.2], [1.63, 6.35, 44.11], [1.66, 7.96, 44.08], [1.64, 3.12, 43.58], [6.09, 1.23, 43.28], [3.69, 1.21, 43.31], [1.63, 0.94, 42.99], [1.64, 4.36, 41.88], [0.44, 8.48, 41.59], [2.84, 8.5, 41.56], [1.63, 2.19, 41.28], [1.61, 6.15, 40.79], [1.64, 7.77, 40.76], [1.63, 2.36, 39.67], [1.66, 3.97, 39.65], [1.64, 7.94, 39.15], [2.83, 1.65, 38.84], [0.43, 1.63, 38.87], [1.63, 5.77, 38.55], [1.64, 0.37, 37.44], [0.44, 4.49, 37.15], [2.84, 4.51, 37.12], [1.63, 7.01, 36.85], [1.61, 2.16, 36.35], [1.64, 3.78, 36.33], [1.63, 7.18, 35.23], [1.66, 8.8, 35.21], [1.62, 3.94, 34.71], [6.1, 2.04, 34.45], [3.68, 2.06, 34.44], [1.62, 1.78, 34.11], [1.67, 5.16, 33.02], [0.38, 0.52, 32.7], [2.81, 0.5, 32.74], [1.77, 3.01, 32.35], [1.56, 7.0, 32.0], [1.6, 8.62, 31.92], [1.83, 3.16, 30.72], [1.78, 4.8, 30.71], [1.63, 8.79, 30.32], [3.06, 2.56, 29.83], [0.59, 2.45, 30.01], [1.33, 6.7, 29.86], [4.9, 7.78, 50.39], [0.34, 7.53, 50.57], [2.93, 7.53, 50.57], [4.9, 5.75, 50.09], [4.89, 0.89, 49.73], [4.9, 2.55, 49.81], [4.89, 5.86, 48.51], [4.89, 7.51, 48.37], [4.9, 2.71, 48.13], [6.11, 5.19, 47.69], [3.68, 5.19, 47.7], [4.89, 0.58, 47.41], [4.9, 3.92, 46.33], [3.69, 8.08, 45.98], [6.11, 8.07, 45.98], [4.89, 1.77, 45.72], [4.87, 5.74, 45.22], [4.9, 7.35, 45.2], [4.89, 1.94, 44.11], [4.92, 3.56, 44.08], [4.9, 7.52, 43.58], [2.83, 5.64, 43.28], [0.43, 5.62, 43.31], [4.89, 5.35, 42.99], [4.9, 8.77, 41.88], [3.7, 4.07, 41.59], [6.1, 4.09, 41.56], [4.89, 6.59, 41.28], [4.87, 1.74, 40.79], [4.9, 3.36, 40.76], [4.89, 6.77, 39.67], [4.92, 8.38, 39.65], [4.9, 3.53, 39.15], [6.09, 6.06, 38.84], [3.69, 6.04, 38.87], [4.89, 1.36, 38.55], [4.9, 4.78, 37.44], [3.7, 0.08, 37.15], [6.1, 0.1, 37.12], [4.89, 2.6, 36.85], [4.87, 6.57, 36.35], [4.9, 8.19, 36.33], [4.89, 2.78, 35.23], [4.92, 4.39, 35.21], [4.89, 8.35, 34.71], [2.84, 6.45, 34.44], [0.42, 6.47, 34.45], [4.9, 6.19, 34.12], [4.85, 0.76, 33.02], [3.72, 4.9, 32.75], [6.14, 4.93, 32.69], [4.74, 7.41, 32.35], [4.97, 2.59, 32.0], [4.92, 4.21, 31.92], [4.69, 7.57, 30.72], [4.76, 0.39, 30.72], [4.88, 4.38, 30.33], [5.93, 6.85, 30.01], [3.46, 6.97, 29.82], [5.19, 2.29, 29.86]], "relaxed_positions_A": [[4.48, 5.33, 7.03], [4.48, 7.89, 7.03], [2.04, 3.49, 7.04], [2.04, 0.92, 7.03], [6.52, 0.0, 7.36], [0.0, 4.41, 7.36], [1.79, 2.2, 7.6], [4.73, 6.61, 7.6], [0.22, 2.2, 7.77], [6.3, 6.61, 7.77], [3.26, 0.0, 8.83], [3.26, 4.41, 8.83], [0.53, 6.61, 9.07], [5.99, 2.2, 9.07], [4.06, 6.61, 8.97], [2.46, 2.2, 8.98], [1.22, 7.89, 9.07], [5.3, 0.93, 9.07], [5.3, 3.49, 9.07], [1.22, 5.34, 9.07], [6.16, 6.61, 10.25], [0.36, 2.2, 10.25], [4.64, 6.61, 10.37], [1.88, 2.2, 10.37], [6.52, 8.82, 10.99], [0.0, 4.41, 10.99], [2.23, 3.45, 10.99], [2.22, 0.96, 11.0], [4.29, 5.37, 10.99], [4.29, 7.85, 10.99], [1.03, 5.36, 12.69], [1.03, 7.86, 12.69], [5.49, 3.45, 12.69], [5.49, 0.95, 12.69], [3.26, 0.0, 12.75], [3.26, 4.41, 12.75], [5.13, 2.2, 13.31], [1.39, 6.61, 13.31], [3.63, 2.2, 13.45], [2.89, 6.61, 13.45], [0.0, 0.0, 14.68], [0.0, 4.41, 14.68], [3.76, 6.61, 14.68], [2.76, 2.2, 14.68], [0.77, 6.61, 14.68], [5.75, 2.2, 14.68], [4.47, 7.88, 14.68], [2.05, 0.94, 14.68], [2.05, 3.47, 14.68], [4.47, 5.34, 14.68], [2.89, 6.61, 15.91], [3.63, 2.2, 15.91], [1.39, 6.61, 16.04], [5.13, 2.2, 16.04], [3.26, 0.0, 16.6], [3.26, 4.41, 16.6], [5.49, 3.45, 16.66], [5.49, 0.95, 16.66], [1.03, 5.36, 16.66], [1.03, 7.86, 16.66], [4.29, 5.36, 18.35], [4.29, 7.86, 18.35], [2.23, 3.45, 18.35], [2.23, 0.95, 18.35], [0.0, 0.0, 18.4], [0.0, 4.41, 18.4], [1.87, 2.2, 18.97], [4.65, 6.61, 18.97], [0.37, 2.2, 19.1], [6.15, 6.61, 19.1], [3.26, 0.0, 20.33], [3.26, 4.41, 20.33], [0.5, 6.61, 20.33], [6.02, 2.2, 20.33], [4.03, 6.61, 20.33], [2.49, 2.2, 20.33], [1.21, 7.88, 20.33], [5.31, 0.94, 20.33], [5.31, 3.47, 20.33], [1.21, 5.34, 20.33], [6.15, 6.61, 21.56], [0.37, 2.2, 21.56], [4.65, 6.61, 21.7], [1.87, 2.2, 21.7], [0.0, 0.0, 22.26], [0.0, 4.41, 22.26], [2.23, 3.45, 22.32], [2.23, 0.95, 22.32], [4.29, 5.36, 22.32], [4.29, 7.86, 22.32], [0.97, 5.43, 23.98], [1.08, 7.91, 24.08], [5.44, 3.5, 24.08], [5.55, 1.02, 23.98], [3.3, 8.78, 24.06], [3.22, 4.37, 24.06], [5.08, 2.21, 24.64], [1.43, 6.61, 24.64], [3.6, 2.14, 24.73], [2.92, 6.55, 24.73], [0.01, 8.81, 25.95], [6.51, 4.4, 25.95], [3.87, 6.7, 25.92], [2.65, 2.29, 25.92], [0.9, 6.57, 26.05], [5.62, 2.16, 26.05], [4.72, 7.77, 25.58], [2.06, 0.97, 26.18], [1.8, 3.36, 25.58], [4.46, 5.38, 26.18], [3.1, 7.07, 27.11], [3.42, 2.66, 27.11], [1.68, 6.74, 27.27], [4.84, 2.33, 27.27], [2.7, 0.62, 28.36], [3.82, 5.03, 28.36], [5.42, 3.44, 28.02], [4.93, 1.11, 28.1], [1.59, 5.52, 28.1], [1.1, 7.85, 28.02], [1.64, 3.37, 50.38], [3.6, 3.13, 50.56], [6.19, 3.13, 50.56], [1.64, 1.35, 50.09], [1.63, 5.3, 49.73], [1.64, 6.96, 49.81], [1.63, 1.45, 48.51], [1.63, 3.11, 48.37], [1.64, 7.12, 48.13], [2.85, 0.79, 47.69], [0.42, 0.78, 47.69], [1.63, 4.99, 47.4], [1.64, 8.33, 46.33], [0.43, 3.68, 45.98], [2.85, 3.67, 45.97], [1.63, 6.18, 45.71], [1.6, 1.33, 45.22], [1.63, 2.95, 45.19], [1.63, 6.35, 44.1], [1.66, 7.97, 44.08], [1.64, 3.12, 43.58], [6.09, 1.23, 43.28], [3.69, 1.21, 43.3], [1.63, 0.94, 42.98], [1.64, 4.36, 41.87], [0.44, 8.48, 41.58], [2.84, 8.5, 41.56], [1.63, 2.19, 41.28], [1.6, 6.16, 40.78], [1.63, 7.77, 40.76], [1.63, 2.36, 39.67], [1.66, 3.98, 39.64], [1.64, 7.94, 39.14], [2.83, 1.65, 38.84], [0.43, 1.63, 38.87], [1.63, 5.77, 38.55], [1.64, 0.37, 37.44], [0.44, 4.49, 37.15], [2.84, 4.51, 37.12], [1.63, 7.01, 36.84], [1.6, 2.16, 36.35], [1.63, 3.78, 36.32], [1.63, 7.19, 35.23], [1.66, 8.8, 35.21], [1.62, 3.95, 34.7], [6.1, 2.04, 34.44], [3.68, 2.06, 34.44], [1.62, 1.79, 34.1], [1.67, 5.17, 33.01], [0.38, 0.51, 32.69], [2.8, 0.5, 32.73], [1.77, 3.01, 32.35], [1.56, 7.0, 32.0], [1.6, 8.62, 31.91], [1.83, 3.16, 30.71], [1.78, 4.8, 30.71], [1.64, 8.79, 30.32], [3.06, 2.55, 29.82], [0.59, 2.44, 30.01], [1.33, 6.69, 29.85], [4.9, 7.78, 50.38], [0.34, 7.54, 50.56], [2.93, 7.53, 50.56], [4.9, 5.75, 50.09], [4.89, 0.89, 49.73], [4.9, 2.55, 49.81], [4.89, 5.86, 48.51], [4.89, 7.52, 48.37], [4.89, 2.71, 48.13], [6.11, 5.2, 47.69], [3.68, 5.19, 47.69], [4.89, 0.59, 47.4], [4.9, 3.93, 46.33], [3.69, 8.09, 45.98], [6.11, 8.08, 45.97], [4.89, 1.77, 45.71], [4.86, 5.74, 45.22], [4.89, 7.35, 45.19], [4.89, 1.94, 44.1], [4.92, 3.56, 44.08], [4.9, 7.53, 43.58], [2.83, 5.64, 43.28], [0.43, 5.62, 43.3], [4.89, 5.35, 42.98], [4.9, 8.77, 41.87], [3.7, 4.07, 41.58], [6.1, 4.09, 41.56], [4.89, 6.6, 41.28], [4.86, 1.75, 40.78], [4.89, 3.36, 40.76], [4.89, 6.77, 39.67], [4.92, 8.38, 39.64], [4.9, 3.54, 39.14], [6.09, 6.06, 38.84], [3.69, 6.04, 38.87], [4.89, 1.36, 38.55], [4.9, 4.78, 37.44], [3.7, 0.08, 37.15], [6.1, 0.1, 37.12], [4.89, 2.61, 36.84], [4.86, 6.57, 36.35], [4.89, 8.19, 36.32], [4.89, 2.78, 35.23], [4.92, 4.39, 35.21], [4.89, 8.35, 34.7], [2.84, 6.45, 34.44], [0.42, 6.47, 34.44], [4.9, 6.19, 34.11], [4.85, 0.76, 33.01], [3.72, 4.9, 32.74], [6.15, 4.93, 32.69], [4.74, 7.41, 32.35], [4.97, 2.59, 32.0], [4.92, 4.21, 31.91], [4.69, 7.57, 30.71], [4.76, 0.39, 30.71], [4.88, 4.38, 30.32], [5.93, 6.84, 30.02], [3.46, 6.97, 29.82], [5.19, 2.28, 29.85]], "largest_force_eV_per_A": 0.037}, "run_times": ["structure search with the learned potential PET-MAD and D3 (240 atoms): 864 s on 16 vCPUs (AMD EPYC).", "r²SCAN+rVV10 potentials and edges of a bulk crystal in our DFT code, 2 runs (12 to 30 atoms): 7 to 10 s each on 16 vCPUs (AMD EPYC, Intel Xeon).", "HSE06 band edges of a bulk crystal in our DFT code (30 atoms): 8 s on 60 vCPUs (AMD EPYC).", "HSE06 band edges of a bulk crystal in our DFT code (12 atoms): 29 s on 16 vCPUs (Intel Xeon).", "r²SCAN+rVV10 relaxation of a slab in our DFT code, 3 runs (120 to 240 atoms): 97 to 488 s each on 16 vCPUs (AMD EPYC).", "r²SCAN+rVV10 single point of a slab in our DFT code, 3 runs (120 to 240 atoms): 105 to 427 s each on 16 vCPUs (AMD EPYC)."]}